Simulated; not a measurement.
{"series": "Clusters of 5 Sn atoms", "what_changes": "the substrate", "about": "These values are gathered from the members' own records, and the series may have further members that aren't given here. A pair of members is compared in the methods that have both. The methods disagree on it if two put it in opposite orders, each by more than any stated margin, and it's otherwise too close to tell if one is within that margin. Signs are counted likewise. A percentage is null where the mean size is within the margin. Agreement between methods doesn't show that they're right.", "quantities": [{"quantity": "heaped less flat, for the whole cluster (positive if flat is lower), in eV", "methods_and_checks": ["Slab DFT in our DFT code, on the lowest flat and heaped clusters that a search with learned potentials and DFT found. Each semilocal method relaxed those, and any hybrid's or VASP's values are single points. A positive binding is a gain. One that breaks or much stretches a bond of the slab counts as reacted, and is used only where no other was found, or where most clusters react. A cluster is heaped if an atom sits on top of others, or stands over 1.2 Å above one and clearly further from the slab, so an upright one counts. Any other is called flat, and can be tilted, puckered or even three-dimensional. Either may be a saddle. This method missed our own marks against measurements. In r²SCAN+rVV10, dimers' binding on metals had a median error of 47% (0.09 eV; always guessing the measured median gives 34%), too strong in 6 of 14, with the right sign in 10 of 11 changes over 0.1 eV. Lone atoms' binding, nearly all on metals, had a median error of 26% (0.53 eV; always guessing the measured median gives 15%), too strong in 21 of 26, with the right sign in 48 of 62 changes over 0.1 eV. Whether the flat cluster of six is the lower gave the observed wetting in 50 of 59 pairs, and wrongly said 'wets' in 9 and 'does not wet' in 0, while guessing that metals alone are wetted gets 50. No nitride, silica or passivated face was among these. The search can miss a form's lowest cluster, and the slab, its mesh or a sheet's cell can be too small. A search of twice the effort from another seed, on 25 random pairs whose surface mostly stays intact, ended over 0.1 eV lower for 8 of 129 structures and as much higher for 1 (by at most 1.2 eV, or 11% of that one's binding against free atoms). It found 6 forms that the first hadn't, and missed 3. With a denser mesh (and a metal one layer thicker) or a wider sheet, the binding per atom of 12 clusters of four against free atoms moved by at most 0.09 eV (2%). Heaped less flat moved by at most 0.11 eV (10% of its mean size), but for one case whose new search missed the lowest heap, by 2.0 eV."], "members": [{"member": "4H-SiC(0001), with one H on each top Si atom", "note": "Its own record lists doubts.", "r²SCAN+rVV10": -0.91, "PBEsol": -1.17, "rev-vdW-DF2": -0.96}, {"member": "Ag(111)", "note": "Its own record lists doubts.", "r²SCAN+rVV10": 0.72, "RPBE": 0.51, "PBEsol": 0.78}, {"member": "Ir(111)", "note": "Its own record lists doubts.", "r²SCAN+rVV10": 2.03, "RPBE": 1.68, "PBEsol": 1.79}, {"member": "Mo(110)", "note": "Its own record lists doubts.", "r²SCAN+rVV10": 1.27, "RPBE": 1.04, "PBEsol": 1.19}, {"member": "Mo(110), with half a layer of O in threefold hollows (2×1)", "note": "Its own record lists doubts.", "r²SCAN+rVV10": 0.69, "RPBE": 0.4}, {"member": "Pt(111)", "note": "Its own record lists doubts.", "r²SCAN+rVV10": 2.45, "RPBE": 2.07, "PBEsol": 2.2}, {"member": "Rh(111)", "note": "Its own record lists doubts.", "PBEsol": 1.78, "r²SCAN+rVV10": 1.91, "RPBE": 1.59}, {"member": "Ru(0001)", "note": "Its own record lists doubts.", "r²SCAN+rVV10": 1.43, "RPBE": 1.16, "PBEsol": 1.35}, {"member": "Ru(0001), with a full layer of H in fcc hollows", "note": "Its own record lists doubts.", "r²SCAN+rVV10": 1.57, "RPBE": 1.09, "PBEsol": 1.57}, {"member": "Ru(0001), with a quarter layer of O in hcp hollows (2×2)", "note": "Its own record lists doubts.", "r²SCAN+rVV10": 1.77, "RPBE": 1.5, "PBEsol": 1.76}, {"member": "Si(100)-(2×1), with one H on each dimer atom", "note": "Its flat form's atoms differ in height by 0.9 Å, so that form isn't a level layer. A reacted structure lies 0.6 eV lower in r²SCAN+rVV10. Its own record lists doubts.", "r²SCAN+rVV10": -0.97, "PBEsol": -1.18, "rev-vdW-DF2": -0.96}, {"member": "Si(111), with one CH₃ on each top Si atom", "note": "Its flat form's atoms differ in height by 1.0 Å, so that form isn't a level layer. A cluster on top may be only metastable, and bindings can't be compared between metals here. Its own record lists doubts.", "r²SCAN+rVV10": -0.87, "PBEsol": -1.1, "rev-vdW-DF2": -0.93}, {"member": "Si(111), with one H on each top Si atom", "note": "A reacted structure lies 0.4 eV lower in r²SCAN+rVV10. In PBEsol its lone adatom is another, from a wider search. Its own record lists doubts.", "r²SCAN+rVV10": -0.96, "PBEsol": -1.15, "rev-vdW-DF2": -0.97}, {"member": "Ta(110)", "note": "Its own record lists doubts.", "r²SCAN+rVV10": 0.9, "RPBE": 0.73, "PBEsol": 0.84}, {"member": "Ti(0001)", "note": "Its own record lists doubts.", "PBEsol": 0.76, "r²SCAN+rVV10": 0.52, "RPBE": 0.54}, {"member": "W(110)", "note": "Its own record lists doubts.", "r²SCAN+rVV10": 1.41, "RPBE": 1.2, "PBEsol": 1.34}, {"member": "W(110), with half a layer of O in threefold hollows (2×1)", "note": "Its flat form's atoms differ in height by 0.9 Å, so that form isn't a level layer. Its own record lists doubts.", "r²SCAN+rVV10": 0.77, "RPBE": 0.4, "PBEsol": 0.75}, {"member": "a free monolayer of MoS₂, with one top S in 16 missing", "note": "Its flat form's atoms differ in height by 2.1 Å, so that form isn't a level layer. Its own record lists doubts.", "r²SCAN+rVV10": -0.72, "PBEsol": -0.64, "rev-vdW-DF2": -0.59}, {"member": "bare C54-TiSi₂(001)", "note": "Its own record lists doubts.", "r²SCAN+rVV10": 1.4, "RPBE": 1.06, "PBEsol": 1.31}, {"member": "bare CoSi₂(111), ending in a Si–Co–Si trilayer", "note": "Its own record lists doubts.", "r²SCAN+rVV10": 0.86, "RPBE": 0.88}, {"member": "bare GaAs(110)", "note": "Its flat form's atoms differ in height by 1.2 Å, so that form isn't a level layer. Its own record lists doubts.", "r²SCAN+rVV10": 0.24, "PBEsol": 0.18, "rev-vdW-DF2": 0.25}, {"member": "bare Ge(100), with buckled dimers (p(2×2))", "note": "Its flat form's atoms differ in height by 1.2 Å, so that form isn't a level layer. Its own record lists doubts.", "r²SCAN+rVV10": 0.95, "PBEsol": 0.81, "rev-vdW-DF2": 0.87}, {"member": "bare MgO(100)", "note": "Its flat form's atoms differ in height by 1.2 Å, so that form isn't a level layer. Its own record lists doubts.", "r²SCAN+rVV10": -0.18, "PBEsol": -0.26, "rev-vdW-DF2": -0.24}, {"member": "bare RuO₂(110)", "note": "Its own record lists doubts.", "PBEsol": 1.36, "r²SCAN+rVV10": 1.38, "RPBE": 1.08}, {"member": "bare Si(100), with buckled dimers (p(2×2))", "note": "Its flat form's atoms differ in height by 1.2 Å, so that form isn't a level layer. In rev-vdW-DF2 its lone adatom is another, from a wider search. Its own record lists doubts.", "r²SCAN+rVV10": 1.48, "PBEsol": 1.28, "rev-vdW-DF2": 1.34}, {"member": "bare TaC(100)", "note": "Its own record lists doubts.", "r²SCAN+rVV10": 0.63, "RPBE": 0.58, "PBEsol": 0.75}, {"member": "bare TiC(100)", "note": "Its own record lists doubts.", "r²SCAN+rVV10": 1.25, "RPBE": 0.94, "PBEsol": 1.19}, {"member": "bare TiN(100)", "note": "Its own record lists doubts.", "r²SCAN+rVV10": 0.04, "RPBE": -0.79, "PBEsol": 0.22}, {"member": "bare ZrN(100)", "note": "Its own record lists doubts.", "r²SCAN+rVV10": 0.59, "RPBE": 0.33, "PBEsol": 0.37}, {"member": "bare cubic TaN(100), distorted", "note": "Its own record lists doubts.", "PBEsol": 0.13, "r²SCAN+rVV10": 0.39, "RPBE": 0.08}, {"member": "bare tetragonal W₂N(001), of the β-Mo₂N type", "note": "Its flat form's atoms differ in height by 0.8 Å, so that form isn't a level layer. Its own record lists doubts.", "PBEsol": 1.13, "r²SCAN+rVV10": 1.17, "RPBE": 0.96}, {"member": "bare α-Al₂O₃(0001)", "note": "Its flat form's atoms differ in height by 1.9 Å, so that form isn't a level layer. Its own record lists doubts.", "r²SCAN+rVV10": 0.06, "PBEsol": 0.06, "rev-vdW-DF2": 0.09}, {"member": "bare β-Mo₂N(001)", "note": "Its own record lists doubts.", "PBEsol": 0.92, "r²SCAN+rVV10": 0.9, "RPBE": 0.73}, {"member": "bare β-Si₃N₄(0001)", "note": "Its own record lists doubts.", "r²SCAN+rVV10": 1.36, "PBEsol": 1.33, "rev-vdW-DF2": 1.51}, {"member": "graphene", "note": "Its own record lists doubts.", "r²SCAN+rVV10": -0.8, "PBEsol": -1.08, "rev-vdW-DF2": -0.86}, {"member": "hydroxylated α-Al₂O₃(0001), with 15.3 bridging OH per nm²", "note": "Its flat form's atoms differ in height by 1.2 Å, so that form isn't a level layer. Its own record lists doubts.", "r²SCAN+rVV10": -0.52, "PBEsol": -0.69, "rev-vdW-DF2": -0.49}, {"member": "monolayer 1T-HfS₂", "note": "Its own record lists doubts.", "r²SCAN+rVV10": -0.14, "PBEsol": 0.24, "rev-vdW-DF2": 0.15}, {"member": "monolayer 1T-PtSe₂", "note": "Its own record lists doubts.", "r²SCAN+rVV10": -0.19, "PBEsol": -0.37, "rev-vdW-DF2": -0.22}, {"member": "monolayer 1T-SnS₂", "note": "Its own record lists doubts.", "r²SCAN+rVV10": 0.08, "PBEsol": 0.13, "rev-vdW-DF2": 0.28}, {"member": "monolayer MoSe₂", "note": "Its own record lists doubts.", "r²SCAN+rVV10": -0.79, "PBEsol": -0.83, "rev-vdW-DF2": -0.71}, {"member": "monolayer MoS₂", "note": "Its own record lists doubts.", "r²SCAN+rVV10": -0.66, "PBEsol": -0.68, "rev-vdW-DF2": -0.55}, {"member": "monolayer MoTe₂", "note": "In PBEsol its lone adatom is another, from a wider search. Its own record lists doubts.", "r²SCAN+rVV10": -0.74, "PBEsol": -0.72, "rev-vdW-DF2": -0.66}, {"member": "monolayer WSe₂", "note": "Its own record lists doubts.", "r²SCAN+rVV10": -0.84, "rev-vdW-DF2": -0.84}, {"member": "monolayer WS₂", "note": "Its own record lists doubts.", "r²SCAN+rVV10": -0.88, "PBEsol": -0.93, "rev-vdW-DF2": -0.77}, {"member": "monolayer h-BN", "note": "Its own record lists doubts.", "r²SCAN+rVV10": -0.79, "PBEsol": -1.06, "rev-vdW-DF2": -0.86}, {"member": "α-cristobalite SiO₂(101) with 2.4 OSiMe₃ and 2.4 OH per nm²", "note": "Its flat form's atoms differ in height by 1.8 Å, so that form isn't a level layer. Its heaped form reaches 1.7 Å deeper than the flat one, into the surface or a hollow of it, and so isn't a mound on top. Its own record lists doubts.", "r²SCAN+rVV10": -0.66, "rev-vdW-DF2": -0.58}, {"member": "α-cristobalite SiO₂(101) with 4.9 F per nm²", "note": "Its flat form's atoms differ in height by 1.9 Å, so that form isn't a level layer. Its own record lists doubts.", "r²SCAN+rVV10": -0.53, "PBEsol": -0.56, "rev-vdW-DF2": -0.49}, {"member": "α-cristobalite SiO₂(101) with 4.9 single silanols per nm²", "note": "Its flat form's atoms differ in height by 1.9 Å, so that form isn't a level layer. Its own record lists doubts.", "r²SCAN+rVV10": -0.48, "PBEsol": -0.55, "rev-vdW-DF2": -0.42}, {"member": "β-Si₃N₄(10-10) with 4.5 NH₂ and 4.5 NH per nm²", "note": "Its own record lists doubts.", "r²SCAN+rVV10": -1.15, "PBEsol": -1.26, "rev-vdW-DF2": -1.13}], "agreement": {"margin": 0.05, "PBEsol against r²SCAN+rVV10": {"on_each_member's_sign": {"agree": 43, "disagree": 1, "too_close_to_tell": 1}, "on_each_pair's_order": {"agree": 917, "disagree": 10, "too_close_to_tell": 63}, "mean_difference": -0.0689, "mean_absolute_difference_as_percent_of_the_mean_size": 13.2, "mean_absolute_difference_in_changes_between_members_as_percent_of_their_mean_size": 13.0}, "rev-vdW-DF2 against r²SCAN+rVV10": {"on_each_member's_sign": {"agree": 25, "disagree": 1}, "on_each_pair's_order": {"agree": 291, "disagree": 4, "too_close_to_tell": 30}, "mean_difference": 0.0335, "mean_absolute_difference_as_percent_of_the_mean_size": 11.1, "mean_absolute_difference_in_changes_between_members_as_percent_of_their_mean_size": 14.9}, "RPBE against r²SCAN+rVV10": {"on_each_member's_sign": {"agree": 22, "disagree": 0, "too_close_to_tell": 1}, "on_each_pair's_order": {"agree": 223, "disagree": 8, "too_close_to_tell": 22}, "mean_difference": -0.273, "mean_absolute_difference_as_percent_of_the_mean_size": 24.5, "mean_absolute_difference_in_changes_between_members_as_percent_of_their_mean_size": 26.3}}}, {"quantity": "binding per atom, against lone adatoms, in eV", "methods_and_checks": ["Slab DFT in our DFT code, on the lowest flat and heaped clusters that a search with learned potentials and DFT found. Each semilocal method relaxed those, and any hybrid's or VASP's values are single points. A positive binding is a gain. One that breaks or much stretches a bond of the slab counts as reacted, and is used only where no other was found, or where most clusters react. A cluster is heaped if an atom sits on top of others, or stands over 1.2 Å above one and clearly further from the slab, so an upright one counts. Any other is called flat, and can be tilted, puckered or even three-dimensional. Either may be a saddle. This method missed our own marks against measurements. In r²SCAN+rVV10, dimers' binding on metals had a median error of 47% (0.09 eV; always guessing the measured median gives 34%), too strong in 6 of 14, with the right sign in 10 of 11 changes over 0.1 eV. Lone atoms' binding, nearly all on metals, had a median error of 26% (0.53 eV; always guessing the measured median gives 15%), too strong in 21 of 26, with the right sign in 48 of 62 changes over 0.1 eV. Whether the flat cluster of six is the lower gave the observed wetting in 50 of 59 pairs, and wrongly said 'wets' in 9 and 'does not wet' in 0, while guessing that metals alone are wetted gets 50. No nitride, silica or passivated face was among these. The search can miss a form's lowest cluster, and the slab, its mesh or a sheet's cell can be too small. A search of twice the effort from another seed, on 25 random pairs whose surface mostly stays intact, ended over 0.1 eV lower for 8 of 129 structures and as much higher for 1 (by at most 1.2 eV, or 11% of that one's binding against free atoms). It found 6 forms that the first hadn't, and missed 3. With a denser mesh (and a metal one layer thicker) or a wider sheet, the binding per atom of 12 clusters of four against free atoms moved by at most 0.09 eV (2%). Heaped less flat moved by at most 0.11 eV (10% of its mean size), but for one case whose new search missed the lowest heap, by 2.0 eV."], "members": [{"member": "4H-SiC(0001), with one H on each top Si atom", "note": "Its own record lists doubts.", "r²SCAN+rVV10": 2.06, "PBEsol": 2.25, "rev-vdW-DF2": 2.09}, {"member": "Ag(111)", "note": "Its own record lists doubts.", "r²SCAN+rVV10": 0.65, "RPBE": 0.61, "PBEsol": 0.61}, {"member": "Ir(111)", "note": "Its own record lists doubts.", "r²SCAN+rVV10": 0.03, "RPBE": -0.01, "PBEsol": 0.04}, {"member": "Mo(110)", "note": "Its own record lists doubts.", "r²SCAN+rVV10": 0.09, "RPBE": 0.06, "PBEsol": 0.12}, {"member": "Mo(110), with half a layer of O in threefold hollows (2×1)", "note": "Its own record lists doubts.", "r²SCAN+rVV10": -0.02, "RPBE": -0.09, "PBEsol": -0.02}, {"member": "Pt(111)", "note": "Its own record lists doubts.", "r²SCAN+rVV10": -0.29, "RPBE": -0.31, "PBEsol": -0.27}, {"member": "Rh(111)", "note": "Its own record lists doubts.", "PBEsol": 0.09, "r²SCAN+rVV10": 0.09, "RPBE": 0.04}, {"member": "Ru(0001)", "note": "Its own record lists doubts.", "r²SCAN+rVV10": 0.17, "RPBE": 0.12, "PBEsol": 0.19}, {"member": "Ru(0001), with a full layer of H in fcc hollows", "note": "The lone adatom has pushed an H beneath the metal's top layer. So a binding against lone adatoms counts that gain for every one of them, and doesn't say how atoms bind when they meet on the intact surface. Its own record lists doubts.", "r²SCAN+rVV10": 0.02, "RPBE": -0.03, "PBEsol": 0.04}, {"member": "Ru(0001), with a quarter layer of O in hcp hollows (2×2)", "note": "Its own record lists doubts.", "r²SCAN+rVV10": 0.05, "RPBE": -0.06, "PBEsol": 0.06}, {"member": "Si(100)-(2×1), with one H on each dimer atom", "note": "Its flat form's atoms differ in height by 0.9 Å, so that form isn't a level layer. A reacted structure lies 0.6 eV lower in r²SCAN+rVV10. Its own record lists doubts.", "r²SCAN+rVV10": 1.55, "PBEsol": 1.17, "rev-vdW-DF2": 1.44}, {"member": "Si(111), with one CH₃ on each top Si atom", "note": "Its flat form's atoms differ in height by 1.0 Å, so that form isn't a level layer. A cluster on top may be only metastable, and bindings can't be compared between metals here. Its own record lists doubts.", "r²SCAN+rVV10": 2.15, "PBEsol": 2.38, "rev-vdW-DF2": 2.19}, {"member": "Si(111), with one H on each top Si atom", "note": "A reacted structure lies 0.4 eV lower in r²SCAN+rVV10. In PBEsol its lone adatom is another, from a wider search. Its own record lists doubts.", "r²SCAN+rVV10": 1.77, "PBEsol": 1.66, "rev-vdW-DF2": 1.79}, {"member": "Ta(110)", "note": "Its own record lists doubts.", "r²SCAN+rVV10": 0.3, "RPBE": 0.24, "PBEsol": 0.33}, {"member": "Ti(0001)", "note": "Its own record lists doubts.", "PBEsol": 0.14, "r²SCAN+rVV10": 0.11, "RPBE": 0.01}, {"member": "W(110)", "note": "Its own record lists doubts.", "r²SCAN+rVV10": 0.13, "RPBE": 0.1, "PBEsol": 0.16}, {"member": "W(110), with half a layer of O in threefold hollows (2×1)", "note": "Its flat form's atoms differ in height by 0.9 Å, so that form isn't a level layer. Its own record lists doubts.", "r²SCAN+rVV10": -0.04, "RPBE": -0.11, "PBEsol": -0.05}, {"member": "a free monolayer of MoS₂, with one top S in 16 missing", "note": "The lone adatom sits in the cell's one vacancy, so a binding against lone adatoms or smaller clusters sets one cluster on one vacancy against parts that each have their own. It's far weaker than the binding of an atom that arrives over the perfect sheet, and a negative value doesn't mean that the atoms repel. Its flat form's atoms differ in height by 2.1 Å, so that form isn't a level layer. Its own record lists doubts.", "r²SCAN+rVV10": -0.35, "PBEsol": -0.33, "rev-vdW-DF2": -0.3}, {"member": "bare C54-TiSi₂(001)", "note": "Its own record lists doubts.", "r²SCAN+rVV10": -0.13, "RPBE": -0.08, "PBEsol": -0.05}, {"member": "bare CoSi₂(111), ending in a Si–Co–Si trilayer", "note": "Its own record lists doubts.", "r²SCAN+rVV10": -0.5, "RPBE": -0.48}, {"member": "bare GaAs(110)", "note": "Its flat form's atoms differ in height by 1.2 Å, so that form isn't a level layer. Its own record lists doubts.", "r²SCAN+rVV10": 0.46, "PBEsol": 0.4, "rev-vdW-DF2": 0.4}, {"member": "bare Ge(100), with buckled dimers (p(2×2))", "note": "Its flat form's atoms differ in height by 1.2 Å, so that form isn't a level layer. Its own record lists doubts.", "rev-vdW-DF2": 0.31}, {"member": "bare MgO(100)", "note": "Its flat form's atoms differ in height by 1.2 Å, so that form isn't a level layer. Its own record lists doubts.", "r²SCAN+rVV10": 1.26, "PBEsol": 1.52, "rev-vdW-DF2": 1.41}, {"member": "bare RuO₂(110)", "note": "Its own record lists doubts.", "PBEsol": -0.02, "r²SCAN+rVV10": -0.25, "RPBE": -0.23}, {"member": "bare Si(100), with buckled dimers (p(2×2))", "note": "Its flat form's atoms differ in height by 1.2 Å, so that form isn't a level layer. In rev-vdW-DF2 its lone adatom is another, from a wider search. Its own record lists doubts.", "r²SCAN+rVV10": 0.37, "PBEsol": 0.4, "rev-vdW-DF2": 0.4}, {"member": "bare TaC(100)", "note": "Its own record lists doubts.", "r²SCAN+rVV10": -0.01, "RPBE": 0.04, "PBEsol": 0.07}, {"member": "bare TiC(100)", "note": "Its own record lists doubts.", "r²SCAN+rVV10": 0.97, "RPBE": 0.86, "PBEsol": 0.94}, {"member": "bare TiN(100)", "note": "Its own record lists doubts.", "r²SCAN+rVV10": 0.19, "RPBE": 0.45, "PBEsol": 0.32}, {"member": "bare ZrN(100)", "note": "Its own record lists doubts.", "r²SCAN+rVV10": -0.2, "RPBE": -0.07, "PBEsol": -0.03}, {"member": "bare cubic TaN(100), distorted", "note": "Its own record lists doubts.", "PBEsol": 0.03, "r²SCAN+rVV10": 0.02, "RPBE": 0.13}, {"member": "bare tetragonal W₂N(001), of the β-Mo₂N type", "note": "Its flat form's atoms differ in height by 0.8 Å, so that form isn't a level layer. Its own record lists doubts.", "PBEsol": -0.26, "r²SCAN+rVV10": -0.3, "RPBE": -0.24}, {"member": "bare α-Al₂O₃(0001)", "note": "Its flat form's atoms differ in height by 1.9 Å, so that form isn't a level layer. Its own record lists doubts.", "r²SCAN+rVV10": 1.1, "PBEsol": 1.13, "rev-vdW-DF2": 0.97}, {"member": "bare β-Mo₂N(001)", "note": "Its own record lists doubts.", "PBEsol": -0.11, "r²SCAN+rVV10": -0.13, "RPBE": -0.08}, {"member": "bare β-Si₃N₄(0001)", "note": "Its own record lists doubts.", "r²SCAN+rVV10": 0.42, "PBEsol": 0.4, "rev-vdW-DF2": 0.33}, {"member": "graphene", "note": "Its own record lists doubts.", "r²SCAN+rVV10": 2.13, "PBEsol": 2.29, "rev-vdW-DF2": 2.09}, {"member": "hydroxylated α-Al₂O₃(0001), with 15.3 bridging OH per nm²", "note": "Its flat form's atoms differ in height by 1.2 Å, so that form isn't a level layer. Its own record lists doubts.", "r²SCAN+rVV10": 1.33, "PBEsol": 1.62, "rev-vdW-DF2": 1.42}, {"member": "monolayer 1T-HfS₂", "note": "Its own record lists doubts.", "r²SCAN+rVV10": 0.64, "PBEsol": 0.2, "rev-vdW-DF2": 0.35}, {"member": "monolayer 1T-PtSe₂", "note": "Its own record lists doubts.", "r²SCAN+rVV10": 1.09, "PBEsol": 0.97, "rev-vdW-DF2": 0.9}, {"member": "monolayer 1T-SnS₂", "note": "Its own record lists doubts.", "r²SCAN+rVV10": 0.4, "PBEsol": 0.09, "rev-vdW-DF2": 0.03}, {"member": "monolayer MoSe₂", "note": "Its own record lists doubts.", "r²SCAN+rVV10": 1.53, "PBEsol": 1.7, "rev-vdW-DF2": 1.53}, {"member": "monolayer MoS₂", "note": "Its own record lists doubts.", "r²SCAN+rVV10": 1.47, "PBEsol": 1.62, "rev-vdW-DF2": 1.44}, {"member": "monolayer MoTe₂", "note": "In PBEsol its lone adatom is another, from a wider search. Its own record lists doubts.", "r²SCAN+rVV10": 1.46, "PBEsol": 1.56, "rev-vdW-DF2": 1.47}, {"member": "monolayer WSe₂", "note": "Its own record lists doubts.", "r²SCAN+rVV10": 1.66, "PBEsol": 1.82, "rev-vdW-DF2": 1.65}, {"member": "monolayer WS₂", "note": "Its own record lists doubts.", "r²SCAN+rVV10": 1.62, "PBEsol": 1.78, "rev-vdW-DF2": 1.6}, {"member": "monolayer h-BN", "note": "Its own record lists doubts.", "r²SCAN+rVV10": 2.04, "PBEsol": 2.25, "rev-vdW-DF2": 2.06}, {"member": "α-cristobalite SiO₂(101) with 2.4 OSiMe₃ and 2.4 OH per nm²", "note": "In r²SCAN+rVV10 the lone adatom has sunk into the surface, while 4 of the 5 atoms of the cluster that the energies use lie over 1.5 Å higher. So its bindings against lone adatoms include the cost of bringing those up, and don't say how atoms bind when they meet on top of the surface. Its flat form's atoms differ in height by 1.8 Å, so that form isn't a level layer. Its heaped form reaches 1.7 Å deeper than the flat one, into the surface or a hollow of it, and so isn't a mound on top. Its own record lists doubts.", "r²SCAN+rVV10": 1.9, "PBEsol": 2.19, "rev-vdW-DF2": 1.96}, {"member": "α-cristobalite SiO₂(101) with 4.9 F per nm²", "note": "Its flat form's atoms differ in height by 1.9 Å, so that form isn't a level layer. Its own record lists doubts.", "r²SCAN+rVV10": 2.27, "PBEsol": 2.57, "rev-vdW-DF2": 2.29}, {"member": "α-cristobalite SiO₂(101) with 4.9 single silanols per nm²", "note": "Its flat form's atoms differ in height by 1.9 Å, so that form isn't a level layer. Its own record lists doubts.", "r²SCAN+rVV10": 1.84, "PBEsol": 2.04, "rev-vdW-DF2": 1.89}, {"member": "β-Si₃N₄(10-10) with 4.5 NH₂ and 4.5 NH per nm²", "note": "Its own record lists doubts.", "r²SCAN+rVV10": 1.36, "PBEsol": 1.6, "rev-vdW-DF2": 1.41}]}]}